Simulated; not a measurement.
{"title": "Diffusion of Au through TiN, as an interstitial", "series": ["Au in conducting nitrides, between the sites", "Guests in TiN, between the sites"], "method": "Plane-wave PAW DFT in our DFT code, in a neutral periodic cell of the ideal crystal, of fixed size, at 0 K, with no zero-point energy or spin–orbit coupling. The learned potential PET-OMat-S 1.0 proposed starting structures, and gives none of the values. r²SCAN relaxed them with quicker settings: a 2×2×2 k-mesh, a smearing of 0.2 eV, coarser grids, larger cores for a host's late metals, and plane waves that fade out around 390 eV. r²SCAN's energies are single points at those structures, on a 6×6×6 mesh (interpolated from a coarser one) with that cutoff at 510 eV and a search for lower electronic and magnetic states, and are extrapolated from a smearing of 0.1 eV to none. PBEsol, RPBE and optB86b-vdW gave single points on the coarse mesh, with spin only where r²SCAN has moments and with those structures stretched to each one's own lattice, and take r²SCAN's correction for the mesh.", "search": "The potential found 11 forms and tried 81 paths between them. r²SCAN then made 21 relaxations, screened the saddles that could matter by single points, and made 12 climbing-image elastic bands, from bent starts. No saddle's vibrations were calculated. The search lets the guest push out a host atom that stays near, but adds no other defect to the ideal crystal. This is diffusion through the perfect lattice, while in a real film grain boundaries are often much faster.", "definitions": "The migration barrier is the highest saddle of the lowest path found on which the guest can travel without end, over the defect's lowest form. The highest saddle over the guest's own element is the solution energy plus the barrier. The guest comes from face-centred cubic Au. A relaxation volume is by how much the defect would swell a free crystal, and directions are on the conventional cell's three axes.", "known_errors": "Interstitials' barriers in compounds haven't been checked against measurements. In tests, a final mesh 1.6 times as dense moved 9 barriers by 0.01 eV on average (0.4% of their size, and 0.03 eV at most), and 21 vacancies' formation energies by 0.03 eV on average (1.4% of their size, and 0.13 eV at most). Cells of twice the size moved 14 barriers by 0.09 eV on average (3.0% of their size, and 0.39 eV at most), and 12 vacancies' formation energies by 0.07 eV on average (2.3% of their size, and 0.29 eV at most). VASP in our DFT code's place moved 7 barriers by 0.01 eV on average (0.3% of their size, and 0.02 eV at most), and 4 vacancies' formation energies by 0.01 eV on average (0.3% of their size, and 0.02 eV at most). The search can miss a lower path or form. Of 53 routes that a test searched again, twice as hard and with other potentials, 4 ended with a saddle or a resting form over 0.1 eV lower, and 2 with one that much higher, by up to 23% of the barrier. ", "host": {"name": "TiN", "structure": "rock salt", "space_group": "Fm-3m (225)", "r²SCAN lattice constants, Å": [4.232, 4.232, 4.232], "r²SCAN bulk modulus, GPa": 296, "supercell": "128 sites, at least 11.97 Å from their images", "formation energy, eV per atom": {"r²SCAN": -1.95, "PBEsol": -1.93, "RPBE": -1.52, "optB86b-vdW": -1.94}, "r²SCAN mean Bader charges, e": {"Ti": 1.83, "N": -1.83}, "r²SCAN chemical potentials, in eV from the pure elements'": {"Ti-rich (where N vacancies cost nothing)": {"Ti": -0.89, "N": -3.01}, "N-rich (where Ti vacancies cost nothing)": {"Ti": -3.11, "N": -0.8}}}, "values": {"migration barrier, eV": {"r²SCAN": 1.44, "PBEsol": 1.64, "RPBE": 1.53, "optB86b-vdW": 1.61}, "solution energy, eV": {"r²SCAN": 12.39, "PBEsol": 12.11, "RPBE": 11.42, "optB86b-vdW": 11.94}, "highest saddle over the guest's own element, eV": {"r²SCAN": 13.83, "PBEsol": 13.75, "RPBE": 12.94, "optB86b-vdW": 13.55}, "directions": "That barrier is for travel in all three dimensions.", "with the guest never resting on a host atom's site": {"lowest such form over the lowest of all, eV": {"r²SCAN": 1.15, "PBEsol": 1.38, "RPBE": 1.22, "optB86b-vdW": 1.37}, "migration barrier from that form, eV": {"r²SCAN": 0.29, "PBEsol": 0.26, "RPBE": 0.31, "optB86b-vdW": 0.24}}, "agreement": "r²SCAN, PBEsol, RPBE and optB86b-vdW put the migration barrier from 1.44 to 1.64 eV, a spread of 14% of r²SCAN's value."}, "rates": {"about": "Each is log₁₀ of a rate in s⁻¹, as ν exp(−E/kT) with that functional's energy. ν is 1.1 THz, the frequency in a sine-shaped well of the limiting hop's r²SCAN height, length and mass. That leaves out the entropy and the number of equivalent hops, which can add two or more decades, and an error of 0.1 eV is 0.75 decades at 400 °C.", "one interstitial's passages over the highest saddle": {"100 °C": {"r²SCAN": -7.4, "PBEsol": -10.1, "RPBE": -8.6, "optB86b-vdW": -9.7}, "400 °C": {"r²SCAN": 1.3, "PBEsol": -0.2, "RPBE": 0.6, "optB86b-vdW": 0.0}, "800 °C": {"r²SCAN": 5.3, "PBEsol": 4.4, "RPBE": 4.9, "optB86b-vdW": 4.5}}}, "the lowest form, in r²SCAN": {"form": "The guest is on a site of N, 0.16 Å from its centre. Empty or shared site: N (2.8 Å from the guest). An atom of N (2.9 Å from the guest) lies off the sites, 1.32 Å from an atom of N. An atom of N (2.9 Å from the guest) lies off the sites, 1.32 Å from an atom of N.", "guest's nearest atoms' distances, Å": {"Ti": [2.38, 2.38, 2.41, 2.41, 2.48, 2.48], "N": [2.9, 2.9, 2.96, 2.96, 2.96, 2.96]}, "guest's Bader charge, e": -1.03, "guest's Bader volume, Å³": 18.6, "guest's moment, μB": 0.0, "relaxation volume, Å³": 28.4, "atoms around the guest (x y z from it, Å)": "Ti 2.37 0.12 0.12; Ti -2.37 0.12 0.12; Ti -0.01 0.39 -2.38; Ti -0.01 -2.38 0.39; Ti 0.00 0.15 2.48; Ti 0.00 2.48 0.15; N 0.00 -2.46 -1.53; N 0.00 -1.53 -2.46; N 2.14 0.16 -2.04; N 2.14 -2.04 0.17; N -2.14 0.16 -2.04; N -2.14 -2.04 0.16; N 2.13 2.24 0.11; N 2.13 0.11 2.24; N 0.00 2.35 -2.02; N 0.00 -2.02 2.35; N -2.13 2.25 0.12; N -2.13 0.12 2.25; N 0.00 2.23 2.23; Ti -2.03 -1.98 -1.98; Ti 2.03 -1.98 -1.98"}, "the highest saddle, in r²SCAN": {"on a hop in which": "the guest moves 2.12 Å", "guest's nearest atoms' distances, Å": {"N": [1.93, 1.93], "Ti": [2.23, 2.23]}, "guest's Bader charge, e": 0.07, "guest's Bader volume, Å³": 14.0, "guest's moment, μB": 0.0, "relaxation volume, Å³": 29.6, "atoms around the guest (x y z from it, Å)": "N -1.36 -1.36 -0.02; N 1.36 1.36 0.01; Ti 1.58 -1.58 -0.01; Ti -1.58 1.58 -0.01; N -1.14 1.14 2.09; N 1.14 -1.14 2.09; N 1.14 -1.14 -2.10; N -1.14 1.14 -2.10; Ti -1.11 -1.11 2.16; Ti 1.11 1.11 2.16; Ti 1.10 1.10 -2.17; Ti -1.11 -1.11 -2.17; Ti -3.30 -1.12 0.00; Ti -1.12 -3.30 0.00; Ti 1.12 3.30 -0.01; Ti 3.30 1.12 -0.01"}, "path": {"about": "Energies here are r²SCAN's with the quicker settings, over form A, which is the lowest with the final ones. These hops can be repeated without end, and each round advances the guest by 2.12 Å along [0 0 1] on average.", "forms": {"A": {"energy, eV": 0.0, "form": "The guest is on a site of N, 0.16 Å from its centre. Empty or shared site: N (2.8 Å from the guest). An atom of N (2.9 Å from the guest) lies off the sites, 1.32 Å from an atom of N. An atom of N (2.9 Å from the guest) lies off the sites, 1.32 Å from an atom of N."}, "B": {"energy, eV": 1.1, "form": "The guest lies off the sites, 1.82 Å from the nearest."}}, "hops": [{"from": "B", "to": "B", "in which": "the guest moves 2.12 Å", "top, eV": 1.34}]}, "run_times": ["r²SCAN relaxation of the perfect supercell, in our DFT code (128 atoms): 56 s on 16 vCPUs (AMD EPYC).", "r²SCAN single points at the full cutoff, on the fine mesh with a search for lower electronic states, and on the coarse mesh, in our DFT code, 5 runs (128 to 129 atoms): 344 to 1,598 s each on 32 vCPUs (AMD EPYC, Intel Xeon).", "single points in PBEsol, RPBE, optB86b-vdW, in our DFT code, 2 runs (128 to 129 atoms): 128 to 534 s each on 8 vCPUs (AMD EPYC).", "relaxations of a reference crystal or molecule in each functional, in our DFT code, 8 runs (1 to 2 atoms): 6 to 22 s each on 8 vCPUs (AMD EPYC, Intel Xeon).", "a search for forms and paths with the learned potential PET-OMat-S 1.0, which only proposes structures (129 atoms): 1,433 s on 8 vCPUs (Intel Xeon).", "a stretch of the search for the lowest path, which is many r²SCAN relaxations and elastic bands, in our DFT code, 4 runs (129 atoms): 2,330 to 3,154 s each on 16 vCPUs (Intel Xeon)."]}